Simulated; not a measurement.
{"material": "P4₂/mnm IrO₂(110) on P-4m2 HgCdTe₂(001) [zincblende (100)]", "family": "metals on semiconductors and insulators", "design": {"substrate": "HgCdTe2", "film": "IrO2", "fit": 1}, "method": "One abrupt interface between two stoichiometric slabs in vacuum, at 0 K, with the film strained to the substrate. Indices are on the axes of each space group's standard setting. Each crystal was relaxed beforehand in r²SCAN+rVV10 in VASP. The learned potential PET-MAD ranked its faces and endings, and with D3 chose the arrangement, and but for magnetic metals and some other magnets set the film's thinning and inner displacements and each slab's far face, which DFT holds as they are. r²SCAN+rVV10 in our DFT code (PAW, 480 eV, dipole correction) relaxed up to 6 Å on each side of the interface, and the same atoms of each slab alone, for up to three pairs of endings. The values are those of the pair with the highest work of separation less the cost of its two cuts, which is the potential's less what the bare slabs gain in DFT. Band edges are those of the unstrained bulk crystals in HSE06, plus any spin–orbit shift from r²SCAN in VASP, lined up by the atoms' potentials in each slab's middle, and followed to the interface along any field there.", "check_against_measurements": {"summary": "The barriers were compared with published measurements on 249 pairs, whatever face was measured and with a pair's two barriers related by its measured gap, and were 0.45 eV off for electrons and 0.53 for holes (root mean square), with the largest misses on wide gaps. Their differences between two substrates under one metal beat predicting none, though for electrons only narrowly without the gaps of over 5 eV, but those between two metals on one substrate didn't: they were 0.44 eV off against 0.38, though 70% of those measured at 0.2 eV or more had the right sign. The works were compared with those of 62 pairs, mostly from liquid drops on ceramics or glass and then raised by 28% (the median by which the solid metals' calculated surface energies exceed their liquids' measured surface tensions), and were 0.76 J/m² too high on average, most of all on nitrides, SiC and diamond, and their differences were worse than predicting none (1.04 against 0.54 J/m²). The dipole is unchecked. Where two metals' barriers were calculated to differ by 0.65 eV or more, the measured difference was typically a third of that, so a ranking of metals is the calculation's, and may not hold in real contacts. The 25 electron barriers that were calculated at 0.6 eV or less, with 1.5 eV or more for holes, were 0.5 eV too low on average. About a fifth of the library was added after this comparison: most of its magnets, ordered alloys and semimetals, every crystal of over 24 atoms, and those with Pr, Nd or a noble gas. Eleven electron barriers with those metals, seven of them Cr's, were then 0.77 eV off, or 0.43 without Cr on BN, which was 2.2 eV too low. Three more were stopped unfinished.", "properties": {"electron barrier": {"bar": "missed, with an error in a change of substrate of 0.63 eV, against a bar of 0.40 and 1.31 for predicting no change", "least_change_taken_as_resolved": "0.65 eV"}, "hole barrier": {"bar": "missed, with an error in a change of substrate of 0.80 eV, against a bar of 0.40 and 1.71 for predicting no change", "least_change_taken_as_resolved": "0.8 eV"}}, "failed": {"a barrier's change between two metals on one substrate": "an error of 0.44 eV, against a bar of 0.40 and 0.38 for predicting no change", "work of separation": "an error in a change of 1.04 J/m², against a bar of 0.45 and 0.54 for predicting no change"}}, "warnings": ["Spin–orbit coupling may close or invert HgCdTe₂'s gap, which these edges don't allow for, so they may be out by a few tenths of an eV.", "Under this face, HgCdTe₂'s ordered cell has planes with unlike shares of Hg and Cd, where a random alloy's are alike. So its bare levels and the values belong to this ordering and ending, and needn't be the alloy's.", "HgCdTe₂ is a small ordered cell, which stands for a crystal whose mixed atoms are usually disordered. Its gap and band edges may differ from a random one's by a few tenths of an eV.", "Nothing tests how far the two crystals would react in time, or whether this interface could be grown. Other faces, endings or oxygen contents can give very different values."], "caution": "Some of these results are doubtful; see the notes after them.", "substrate": {"formula": "HgCdTe2", "space_group": "P-4m2", "lattice_lengths_A": [4.609, 4.609, 6.555], "face": "(001)", "cells_in_the_ending": 2, "outer_planes_before_relaxing": "Hg, Te₂ at 1.6 Å", "on_the_relaxed_bare_face": "each element's outermost atom lies at a depth of 0.0 Å for Hg, 0.1 Å for Te and 1.8 Å for Cd", "hse06_gap_eV": 0.43, "r2scan_rvv10_gap_without_spin_orbit_coupling_eV": 0.29, "spin_orbit_coupling_included": true, "bare_ionisation_energy_eV": 5.08, "bare_electron_affinity_eV": 4.64}, "film": {"formula": "IrO2", "space_group": "P4_2/mnm", "lattice_lengths_A": [4.47, 4.47, 3.159], "face": "(110)", "cells_in_the_ending": 1, "outer_planes_before_relaxing": "O, Ir₂O₂ at 1.2 Å, O at 2.4 Å", "on_the_relaxed_bare_face": "each element's outermost atom lies at a depth of 0.0 Å for O and 1.1 Å for Ir", "note": "The lattice lengths are the unstrained crystal's, and the bare levels the strained film's.", "bare_work_function_eV": 6.14}, "fit": "2 cells of IrO₂(110) on 2 of HgCdTe₂(001), with [1-10] along [110], in 42.5 Å² and 80 atoms; the film is strained by +3.2% and +3.1% in the plane and −1.2% along its normal", "values": {"electron_barrier_eV": -0.03, "hole_barrier_eV": 0.46, "work_of_separation_J_per_m2": 1.27, "shortest_distance_across_A": 2.02, "interface_dipole_eV": 1.53}, "standard_errors": {"electron_barrier_eV": 0.2, "hole_barrier_eV": 0.2, "interface_dipole_eV": 0.2}, "definitions": {"electron_barrier_eV": "The substrate's conduction edge less the Fermi level.", "hole_barrier_eV": "The Fermi level less the substrate's valence edge.", "work_of_separation_J_per_m2": "The energy to part the interface into two relaxed slabs, with the film still strained.", "shortest_distance_across_A": "The shortest distance between an atom of the substrate and one of the film.", "interface_dipole_eV": "How far joining raises the film's levels against the substrate's, from where a common vacuum level puts them.", "standard_errors": "Rough allowances for tied endings, a field in a slab, charge in r²SCAN's bands or a semimetal's gap on the k-mesh. They aren't statistical, and leave out the method's own error."}, "search": ["the learned potential PET-MAD, with D3's dispersion, relaxed 32 placings, and has a work of separation of 1.02 J/m² for this one", "HgCdTe₂(001) is made neutral by a partly filled outer plane, and ends, before relaxing and in 2 cells of its face, in Hg, Te₂ at 1.6 Å", "IrO₂ ends, before relaxing and in one cell of its face, in O, Ir₂O₂ at 1.2 Å, O at 2.4 Å", "HgCdTe₂'s indices are on its ordered cell's axes, and its (001) is the (100) face of its parent zincblende"], "other_endings": [], "bonding": "shortest distance across 2.02 Å (O–Te, the film's atom first); contacts within 1.17 times their covalent radii and 0.7 Å of both atoms' shortest: O–Te 2.4 per nm² at 2.02 Å, O–Cd 2.4 per nm² at 2.17 Å, Ir–Hg 2.4 per nm² at 2.63 Å, Ir–Te 2.4 per nm² at 2.63 Å", "structure": {"cell_A": [[4.609, 4.609, 0.0], [-4.609, 4.609, 0.0], [0.0, 0.0, 50.4]], "symbols": "Hg Te Te Cd Cd Te Te Hg Hg Te Te Cd Cd Te Te Hg Hg Te Te Cd Cd Te Te Hg Hg Te Te Cd Cd Te Te Hg O Ir Ir O O O O Ir Ir O O O O Ir Ir O O O O Ir Ir O O O O Ir Ir O O O O Ir Ir O O O O Ir Ir O O O O Ir Ir O O O", "substrate_atoms": 32, "positions_from_the_learned_potential_A": [[0.0, 0.0, 7.1], [0.0, 6.58, 7.21], [-0.0, 2.63, 7.22], [-2.3, 6.91, 8.91], [2.3, 6.9, 8.91], [2.32, 4.6, 10.54], [-2.32, 4.6, 10.54], [0.0, 0.0, 12.19], [0.0, 4.61, 12.19], [-0.0, 6.91, 13.84], [0.0, 2.3, 13.84], [-2.3, 6.91, 15.47], [2.3, 6.91, 15.47], [2.3, 4.61, 17.1], [-2.3, 4.61, 17.1], [0.0, 0.0, 18.75], [0.0, 4.61, 18.75], [-0.0, 6.91, 20.39], [0.0, 2.3, 20.39], [-2.3, 6.91, 22.02], [2.3, 6.91, 22.02], [2.3, 4.61, 23.65], [-2.3, 4.61, 23.65], [0.0, 0.0, 25.3], [0.0, 4.61, 25.3], [0.1, 6.93, 26.9], [-0.28, 2.3, 26.99], [2.25, 2.37, 28.18], [0.97, 7.28, 29.55], [2.79, 4.96, 29.55], [-1.93, 4.8, 30.08], [0.1, 2.63, 30.13], [0.13, 2.36, 43.3], [2.44, 4.66, 42.1], [-3.32, 5.81, 42.19], [-1.89, 7.25, 42.23], [-0.15, 8.99, 42.23], [0.13, 2.35, 40.96], [2.41, 4.63, 40.2], [0.12, 2.34, 39.03], [-1.03, 8.1, 39.03], [-4.22, 4.92, 39.04], [-2.46, 6.67, 39.02], [2.42, 4.64, 37.84], [0.12, 2.33, 37.07], [2.43, 4.64, 35.88], [-3.34, 5.79, 35.88], [-1.91, 7.22, 35.87], [-0.16, 8.97, 35.9], [0.11, 2.32, 34.72], [2.45, 4.67, 33.94], [0.15, 2.38, 32.73], [-0.99, 8.12, 32.74], [-4.19, 4.96, 32.65], [-2.43, 6.72, 32.75], [2.4, 4.6, 31.52], [-2.17, 4.66, 43.3], [0.13, 6.97, 42.1], [-1.02, 3.51, 42.19], [0.41, 4.94, 42.23], [2.16, 6.68, 42.23], [-2.18, 4.66, 40.96], [0.11, 6.94, 40.2], [-2.19, 4.64, 39.03], [1.27, 5.79, 39.03], [-1.91, 2.61, 39.04], [-0.16, 4.37, 39.02], [0.12, 6.94, 37.84], [-2.19, 4.64, 37.07], [0.12, 6.95, 35.89], [-1.03, 3.49, 35.88], [0.4, 4.92, 35.87], [2.15, 6.67, 35.89], [-2.2, 4.63, 34.7], [0.16, 6.98, 33.94], [-2.15, 4.7, 32.7], [1.29, 5.83, 32.75], [-1.87, 2.64, 32.65], [-0.12, 4.4, 32.76], [0.13, 6.95, 31.53]], "relaxed_positions_A": [[0.0, 0.0, 7.1], [0.0, 6.58, 7.21], [-0.0, 2.63, 7.22], [-2.3, 6.91, 8.91], [2.3, 6.9, 8.91], [2.32, 4.6, 10.54], [-2.32, 4.6, 10.54], [0.0, 0.0, 12.19], [0.0, 4.61, 12.19], [0.0, 6.91, 13.84], [0.0, 2.3, 13.84], [-2.3, 6.91, 15.47], [2.3, 6.91, 15.47], [2.3, 4.61, 17.1], [-2.3, 4.61, 17.1], [0.0, 0.0, 18.75], [0.0, 4.61, 18.75], [0.0, 6.91, 20.39], [0.0, 2.3, 20.39], [-2.3, 6.91, 22.02], [2.3, 6.91, 22.02], [2.3, 4.61, 23.65], [-2.3, 4.61, 23.65], [0.0, 0.0, 25.3], [0.0, 4.61, 25.3], [0.08, 6.93, 26.9], [-0.34, 2.29, 26.96], [2.2, 2.41, 28.1], [0.97, 7.31, 29.58], [2.76, 4.94, 29.59], [-1.92, 4.83, 30.06], [0.14, 2.64, 30.13], [0.14, 2.36, 43.27], [2.44, 4.67, 42.07], [-3.31, 5.82, 42.16], [-1.88, 7.25, 42.2], [-0.14, 8.99, 42.19], [0.14, 2.36, 40.93], [2.42, 4.64, 40.16], [0.13, 2.34, 38.99], [-1.03, 8.1, 38.99], [-4.21, 4.92, 39.0], [-2.45, 6.68, 38.99], [2.43, 4.65, 37.8], [0.12, 2.34, 37.04], [2.43, 4.65, 35.86], [-3.33, 5.79, 35.87], [-1.9, 7.23, 35.86], [-0.15, 8.98, 35.88], [0.11, 2.32, 34.71], [2.46, 4.68, 33.93], [0.16, 2.39, 32.75], [-0.98, 8.12, 32.75], [-4.19, 4.96, 32.69], [-2.42, 6.72, 32.76], [2.38, 4.58, 31.54], [-2.16, 4.66, 43.27], [0.14, 6.97, 42.07], [-1.01, 3.51, 42.16], [0.42, 4.95, 42.2], [2.17, 6.69, 42.19], [-2.17, 4.66, 40.93], [0.12, 6.94, 40.16], [-2.18, 4.65, 38.99], [1.28, 5.8, 38.99], [-1.9, 2.62, 39.0], [-0.15, 4.37, 38.99], [0.12, 6.95, 37.8], [-2.18, 4.64, 37.04], [0.13, 6.95, 35.87], [-1.03, 3.49, 35.86], [0.4, 4.92, 35.86], [2.15, 6.67, 35.87], [-2.19, 4.64, 34.69], [0.16, 6.99, 33.93], [-2.15, 4.7, 32.68], [1.29, 5.84, 32.76], [-1.88, 2.65, 32.68], [-0.12, 4.42, 32.77], [0.13, 6.95, 31.55]], "largest_force_eV_per_A": 0.024}, "notes_on_the_results": {"known_limit": "Against measurements of liquid metals on crystals with a gap, this method's works of separation did worse than predicting no change. They are those of ideal, clean faces, and can be many times the measured ones, above all on diamond, SiC and nitrides. ", "warnings": ["HgCdTe₂'s bare levels, and so the dipole, are those of its partly filled plane, and may be far from a real surface's. So may the line-up, where the crystals hardly bond.", "The Fermi level has reached r²SCAN's own conduction band, whose carriers hold it back, so the barriers are less sure. The edges are read just behind the relaxed atoms.", "A negative barrier's size isn't reliable, since the edges were corrected after the charge had settled, and the k-mesh misses the band's extremum. It means that there is little or no barrier, and that the other is about the gap.", "The joined cell has rearranged, moving an atom of Hg in HgCdTe₂ by 2.6 Å, and another search could end elsewhere.", "Alone, the slab of HgCdTe₂ has rearranged, moving an atom of Hg by 1.5 Å. Its bare levels are that slab's, and the work is measured against it."]}, "run_times": ["structure search with the learned potential PET-MAD and D3 (80 atoms): 156 s on 16 vCPUs (Intel Xeon).", "r²SCAN+rVV10 potentials and edges of a bulk crystal in our DFT code (4 atoms): 4 s on 16 vCPUs (AMD EPYC).", "HSE06 band edges of a bulk crystal in our DFT code (4 atoms): 8 s on 16 vCPUs (AMD EPYC).", "r²SCAN+rVV10 relaxation of a slab in our DFT code, 3 runs (32 to 80 atoms): 55 to 386 s each on 16 vCPUs (AMD EPYC).", "r²SCAN+rVV10 single point of a slab in our DFT code, 3 runs (32 to 80 atoms): 55 to 238 s each on 16 vCPUs (AMD EPYC, Intel Xeon)."]}